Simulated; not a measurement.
{"material": "Pmc2₁ ScAlN₂(010) [wurtzite (10-10)] on Ia-3 In₂O₃(100)", "family": "junctions of semiconductors and insulators", "design": {"substrate": "In2O3", "film": "ScAlN2", "fit": 1}, "method": "One abrupt interface between two stoichiometric slabs in vacuum, at 0 K, with the film strained to the substrate. Indices are on the axes of each space group's standard setting. Each crystal was relaxed beforehand in r²SCAN+rVV10 in VASP. The learned potential PET-MAD ranked its faces and endings, and with D3 chose the arrangement, and but for magnetic metals and some other magnets set the film's thinning and inner displacements and each slab's far face, which DFT holds as they are. r²SCAN+rVV10 in our DFT code (PAW, 480 eV, dipole correction) relaxed up to 6 Å on each side of the interface, and the same atoms of each slab alone, for up to three pairs of endings. The values are those of the pair with the highest work of separation less the cost of its two cuts, which is the potential's less what the bare slabs gain in DFT. That pair's bare substrate is then looked up in a table, made once beforehand, of the slabs that this library's calculations relaxed for the same cut of that face. The lowest in the same cell and on the same k-mesh is taken, unless one on another mesh, or in a smaller cell that tiles this one, is clearly lower. Any with more paired anions is passed over. The table's slab is run as it stands, in this cell and on this k-mesh, and here it's 0.41 J/m² lower than the search's own. So the work of separation, the substrate's bare levels and the dipole are that slab's. The bare film is the search's own, and may not be its lowest. The field that carries the joined cell's band edges to the interface is still fitted with the search's own slab. Band edges are those of the unstrained bulk crystals in HSE06, plus any spin–orbit shift, lined up by the atoms' potentials in each slab's middle, and followed to the interface along any field there. The spin–orbit shifts of In₂O₃ are from r²SCAN in VASP.", "check_against_measurements": {"summary": "The valence offsets were compared with published measurements on 103 pairs, whatever face was measured, and the conduction offsets on 40, many of them derived from measured gaps. They were 0.91 and 0.93 eV off (root mean square). Half of the valence offsets were within 0.38 eV, but 19 missed by over 1 eV, and the worst by 3.9 eV. Sorted afterwards, those with a face that is said to be made neutral by a partly filled plane, or with a warning of a field, did no better than predicting no change, and those with a gap of over 6 eV were about 1.2 eV off. The work and the dipole are unchecked. About a fifth of the library was added after this comparison: most of its magnets, ordered alloys and semimetals, every crystal of over 24 atoms, and those with Pr, Nd or a noble gas.", "properties": {"valence offset": {"bar": "missed, with a mean error in a change of 0.92 eV, against a bar of 0.35 and 1.76 for predicting no change", "least_change_taken_as_resolved": "0.95 eV"}, "conduction offset": {"bar": "missed, with a mean error in a change of 0.70 eV, against a bar of 0.35 and 1.42 for predicting no change", "least_change_taken_as_resolved": "0.95 eV"}}}, "warnings": ["Under this face, ScAlN₂'s ordered cell has planes with unlike shares of Sc and Al, where a random alloy's are alike. So its bare levels and the values belong to this ordering and ending, and needn't be the alloy's.", "Only those faces of In₂O₃ that have small cells were tried, so it may have one of lower energy.", "ScAlN₂ is a small ordered cell, which stands for a crystal whose mixed atoms are usually disordered. Its gap and band edges may differ from a random one's by a few tenths of an eV.", "Nothing tests how far the two crystals would react in time, or whether this interface could be grown. Other faces, endings or oxygen contents can give very different values."], "caution": "Some of these results are doubtful; see the notes after them.", "substrate": {"formula": "In2O3", "space_group": "Ia-3", "lattice_lengths_A": [10.15, 10.15, 10.15], "face": "(100)", "cells_in_the_ending": 1, "outer_planes_before_relaxing": "O, In₂ at 1.2 Å, In₂ at 1.5 Å, O₇ at 2.4 Å (the cut goes through a plane of O₈, and leaves it partly filled, with O)", "on_the_relaxed_bare_face": "each element's outermost atom lies at a depth of 0.0 Å for O and 1.2 Å for In", "hse06_gap_eV": 2.6, "r2scan_rvv10_gap_without_spin_orbit_coupling_eV": 1.61, "spin_orbit_coupling_included": true, "bare_ionisation_energy_eV": 8.24, "bare_electron_affinity_eV": 5.64}, "film": {"formula": "ScAlN2", "space_group": "Pmc2_1", "lattice_lengths_A": [3.322, 5.916, 4.934], "face": "(010)", "cells_in_the_ending": 1, "outer_planes_before_relaxing": "ScN, AlN at 1.0 Å, AlN at 2.8 Å", "on_the_relaxed_bare_face": "each element's outermost atom lies at a depth of 0.0 Å for Sc, 0.0 Å for N and 0.8 Å for Al", "note": "The lattice lengths are the unstrained crystal's, and the bare levels the strained film's.", "hse06_gap_eV": 4.21, "r2scan_rvv10_gap_without_spin_orbit_coupling_eV": 3.37, "spin_orbit_coupling_included": false, "bare_ionisation_energy_eV": 4.57, "bare_electron_affinity_eV": 0.36}, "fit": "6 cells of ScAlN₂(010) on 1 of In₂O₃(100), with [100] along [001], in 103.0 Å² and 352 atoms; the film is strained by +2.9% and +1.9% in the plane and −2.3% along its normal", "values": {"valence_offset_eV": 1.17, "conduction_offset_eV": 2.78, "work_of_separation_J_per_m2": 1.92, "shortest_distance_across_A": 1.96, "interface_dipole_eV": -2.5, "alignment": "staggered (type II), with the lower conduction edge in In₂O₃ and the higher valence edge in ScAlN₂"}, "standard_errors": {}, "definitions": {"valence_offset_eV": "The film's valence edge less the substrate's.", "conduction_offset_eV": "The film's conduction edge less the substrate's.", "work_of_separation_J_per_m2": "The energy to part the interface into two relaxed slabs, with the film still strained.", "shortest_distance_across_A": "The shortest distance between an atom of the substrate and one of the film.", "interface_dipole_eV": "How far joining raises the film's levels against the substrate's, from where a common vacuum level puts them."}, "search": ["the learned potential PET-MAD, with D3's dispersion, relaxed 48 placings of 2 pairs of endings, and has a work of separation of 2.36 J/m² for this one, against its own bare slabs", "In₂O₃ ends, before relaxing and in one cell of its face, in O, In₂ at 1.2 Å, In₂ at 1.5 Å, O₇ at 2.4 Å (the cut goes through a plane of O₈, and leaves it partly filled, with O)", "ScAlN₂ ends, before relaxing and in one cell of its face, in ScN, AlN at 1.0 Å, AlN at 2.8 Å", "ScAlN₂'s indices are on its ordered cell's axes, and its (010) is the (10-10) face of its parent wurtzite"], "other_endings": ["with In₂O₃ ending in O₂, In₂ at 1.2 Å, In₂ at 1.5 Å, O₆ at 2.3 Å (the cut goes through a plane of O₈, and leaves it partly filled, with O₂), the search's own cells rank 0.10 J/m² behind in the same DFT, and that pair was taken no further"], "bonding": "shortest distance across 1.96 Å (Sc–O, the film's atom first); contacts within 1.17 times their covalent radii and 0.7 Å of both atoms' shortest: Sc–O 6.8 per nm² at 1.96–2.50 Å, N–In 3.9 per nm² at 2.13–2.32 Å, Al–In 1.0 per nm² at 2.71 Å, Sc–In 1.0 per nm² at 2.86 Å", "structure": {"cell_A": [[10.15, 0.0, 0.0], [0.0, 10.15, 0.0], [0.0, 0.0, 57.6]], "symbols": "O In In In In O O O O O O O O O O O In In In In In In In In O O O O O O O O O O O O In In In In In In In In O O O O O O O O O O O O In In In In In In In In O O O O O O O O O O O O In In In In In In In In O O O O O O O O O O O O In In In In In In In In O O O O O O O O O O O O In In In In In In In In O O O O O O O O O O O O In In In In In In In In O O O O O O O O O O O In In In In O Sc N Al N N Al N Sc Sc N Al N N Al N Sc Sc N Al N N Al N Sc Sc N Al N N Al N Sc Sc N Al N N Al N Sc Sc N Al N N Al N Sc Sc N Al N N Al N Sc Sc N Al N N Al N Sc Sc N Al N N Al N Sc Sc N Al N N Al N Sc Sc N Al N N Al N Sc Sc N Al N N Al N Sc Sc N Al N N Al N Sc Sc N Al N N Al N Sc Sc N Al N N Al N Sc Sc N Al N N Al N Sc Sc N Al N N Al N Sc Sc N Al N N Al N Sc Sc N Al N N Al N Sc Sc N Al N N Al N Sc Sc N Al N N Al N Sc Sc N Al N N Al N Sc Sc N Al N N Al N Sc Sc N Al N N Al N Sc", "substrate_atoms": 160, "positions_from_the_learned_potential_A": [[9.06, 6.18, 7.04], [4.91, 7.55, 8.57], [9.81, 7.58, 8.25], [2.46, 0.05, 8.79], [8.01, 5.12, 8.46], [1.59, 8.31, 8.7], [9.25, 3.57, 9.26], [6.76, 7.0, 8.81], [3.76, 1.6, 9.15], [3.71, 6.11, 9.35], [8.89, 9.05, 9.34], [6.85, 0.97, 9.34], [6.5, 4.15, 9.53], [1.1, 1.17, 9.79], [9.12, 6.37, 9.92], [4.01, 9.01, 9.65], [7.69, 7.78, 10.65], [7.72, 2.53, 10.37], [2.57, 2.4, 10.72], [2.56, 7.49, 10.6], [5.23, 0.53, 10.49], [10.04, 4.73, 10.8], [10.08, 9.92, 10.77], [5.19, 5.23, 10.68], [9.01, 1.28, 11.66], [3.97, 3.8, 11.59], [6.16, 8.99, 11.57], [1.17, 6.22, 11.61], [3.58, 1.02, 11.97], [1.59, 8.98, 11.85], [6.66, 6.25, 11.9], [8.54, 3.94, 12.03], [3.91, 6.59, 12.05], [6.3, 1.67, 12.03], [8.94, 8.68, 12.18], [1.24, 3.5, 11.96], [2.58, 5.07, 12.84], [7.54, 0.09, 12.83], [9.78, 2.54, 13.18], [0.34, 7.61, 13.17], [5.43, 7.64, 13.14], [4.77, 2.49, 13.19], [7.59, 5.09, 13.5], [2.55, 10.12, 13.49], [6.28, 3.51, 14.27], [3.87, 8.58, 14.27], [1.2, 1.57, 14.27], [8.95, 6.64, 14.27], [6.64, 9.04, 14.36], [8.58, 1.11, 14.36], [3.51, 3.96, 14.36], [1.57, 6.19, 14.36], [1.11, 8.95, 14.72], [6.19, 6.28, 14.72], [3.96, 1.2, 14.72], [9.04, 3.87, 14.72], [2.54, 2.54, 15.69], [2.54, 7.61, 15.69], [7.61, 7.61, 15.69], [7.61, 2.54, 15.69], [0.0, 5.42, 15.69], [5.08, 9.81, 15.69], [5.08, 4.73, 15.69], [0.0, 0.34, 15.69], [3.96, 6.28, 16.66], [9.04, 8.95, 16.66], [1.11, 3.87, 16.66], [6.19, 1.2, 16.66], [8.58, 6.19, 17.03], [6.64, 3.96, 17.03], [1.57, 1.11, 17.03], [3.51, 9.04, 17.03], [8.95, 1.57, 17.12], [1.2, 6.64, 17.12], [3.87, 3.51, 17.12], [6.28, 8.58, 17.12], [7.61, 0.0, 17.89], [2.54, 5.08, 17.89], [4.73, 7.61, 18.23], [5.42, 2.54, 18.23], [0.34, 2.54, 18.23], [9.81, 7.61, 18.23], [2.54, 0.0, 18.57], [7.61, 5.08, 18.57], [1.2, 8.58, 19.34], [8.95, 3.51, 19.34], [6.28, 6.64, 19.34], [3.87, 1.57, 19.34], [1.57, 3.96, 19.43], [3.51, 6.19, 19.43], [8.58, 9.04, 19.43], [6.64, 1.11, 19.43], [6.19, 3.87, 19.8], [1.11, 1.2, 19.8], [9.04, 6.28, 19.8], [3.96, 8.95, 19.8], [7.61, 7.61, 20.77], [7.61, 2.54, 20.77], [2.54, 2.54, 20.77], [2.54, 7.61, 20.77], [5.08, 0.34, 20.77], [0.0, 4.73, 20.77], [0.0, 9.81, 20.77], [5.08, 5.42, 20.77], [9.04, 1.2, 21.74], [3.96, 3.87, 21.74], [6.19, 8.95, 21.74], [1.11, 6.28, 21.74], [3.51, 1.11, 22.1], [1.57, 9.04, 22.1], [6.64, 6.19, 22.1], [8.58, 3.96, 22.1], [3.87, 6.64, 22.19], [6.28, 1.57, 22.19], [8.95, 8.58, 22.19], [1.2, 3.51, 22.19], [2.56, 5.05, 22.97], [7.59, 10.15, 22.94], [9.8, 2.54, 23.27], [0.36, 7.62, 23.26], [5.41, 7.59, 23.31], [4.73, 2.51, 23.31], [7.6, 5.1, 23.64], [2.55, 10.12, 23.61], [6.24, 3.56, 24.45], [3.84, 8.52, 24.42], [1.17, 1.5, 24.26], [8.95, 6.73, 24.57], [6.61, 9.01, 24.52], [8.54, 1.1, 24.48], [3.58, 3.9, 24.52], [1.61, 6.26, 24.4], [1.07, 8.92, 24.82], [6.27, 6.28, 24.98], [3.97, 1.12, 24.88], [8.96, 3.95, 24.86], [2.5, 2.44, 25.72], [2.48, 7.67, 25.92], [7.64, 7.75, 25.88], [7.54, 2.58, 25.77], [0.11, 5.46, 25.67], [4.96, 9.58, 25.9], [5.07, 4.75, 25.92], [10.11, 0.26, 25.71], [3.8, 6.15, 26.63], [9.08, 8.95, 27.11], [1.26, 3.96, 26.33], [6.2, 1.0, 26.55], [6.36, 3.68, 27.42], [1.55, 0.93, 26.91], [3.51, 8.96, 27.33], [8.85, 1.69, 27.09], [0.94, 6.8, 27.17], [3.57, 3.23, 27.6], [6.41, 8.51, 27.41], [7.67, 0.14, 27.92], [2.31, 5.26, 27.76], [5.08, 1.93, 28.02], [0.42, 2.01, 28.18], [1.02, 3.85, 28.79], [6.54, 6.31, 50.56], [6.54, 3.26, 50.55], [4.85, 3.74, 49.77], [4.85, 5.67, 49.63], [4.85, 3.13, 47.97], [4.85, 1.26, 47.86], [6.55, 5.89, 47.0], [6.55, 3.72, 46.97], [6.55, 6.25, 44.9], [6.55, 3.36, 44.87], [4.86, 3.79, 43.98], [4.85, 5.68, 43.87], [4.86, 3.14, 42.23], [4.85, 1.25, 42.11], [6.55, 5.89, 41.22], [6.55, 3.72, 41.19], [6.55, 6.25, 39.12], [6.55, 3.36, 39.09], [4.86, 3.79, 38.2], [4.85, 5.68, 38.08], [4.86, 3.14, 36.44], [4.85, 1.25, 36.33], [6.55, 5.89, 35.44], [6.55, 3.72, 35.41], [6.52, 6.31, 33.34], [6.53, 3.31, 33.33], [4.9, 3.81, 32.41], [4.83, 5.69, 32.34], [4.99, 3.2, 30.63], [4.95, 1.29, 30.67], [6.5, 6.01, 29.78], [6.64, 3.97, 29.5], [6.54, 1.24, 50.56], [6.54, 8.33, 50.55], [4.85, 8.82, 49.77], [4.85, 0.59, 49.63], [4.85, 8.21, 47.97], [4.85, 6.33, 47.86], [6.55, 0.81, 47.0], [6.55, 8.79, 46.97], [6.55, 1.18, 44.9], [6.55, 8.43, 44.87], [4.86, 8.87, 43.98], [4.85, 0.6, 43.87], [4.86, 8.21, 42.23], [4.85, 6.33, 42.11], [6.55, 0.82, 41.22], [6.55, 8.79, 41.19], [6.55, 1.18, 39.12], [6.55, 8.43, 39.09], [4.86, 8.87, 38.2], [4.85, 0.6, 38.08], [4.86, 8.21, 36.44], [4.85, 6.33, 36.33], [6.55, 0.82, 35.44], [6.55, 8.79, 35.41], [6.56, 1.14, 33.36], [6.55, 8.45, 33.25], [4.82, 8.83, 32.32], [4.89, 0.56, 32.35], [4.69, 8.17, 30.55], [4.68, 6.23, 30.55], [6.55, 1.0, 29.56], [6.38, 8.06, 29.42], [3.16, 6.31, 50.56], [3.16, 3.26, 50.55], [1.47, 3.74, 49.77], [1.47, 5.67, 49.63], [1.47, 3.13, 47.97], [1.47, 1.26, 47.86], [3.16, 5.89, 47.0], [3.16, 3.72, 46.97], [3.16, 6.25, 44.9], [3.16, 3.36, 44.87], [1.47, 3.79, 43.98], [1.47, 5.68, 43.87], [1.47, 3.14, 42.23], [1.47, 1.25, 42.11], [3.16, 5.89, 41.22], [3.16, 3.72, 41.19], [3.16, 6.25, 39.12], [3.16, 3.36, 39.09], [1.47, 3.79, 38.2], [1.47, 5.68, 38.08], [1.47, 3.14, 36.44], [1.47, 1.25, 36.33], [3.16, 5.89, 35.44], [3.16, 3.72, 35.41], [3.16, 6.26, 33.37], [3.27, 3.35, 33.38], [1.56, 3.78, 32.65], [1.46, 5.65, 32.33], [1.51, 2.9, 31.08], [1.45, 1.09, 30.72], [3.05, 5.6, 29.8], [3.01, 3.37, 29.79], [3.16, 1.24, 50.56], [3.16, 8.33, 50.55], [1.47, 8.82, 49.77], [1.47, 0.59, 49.63], [1.47, 8.21, 47.97], [1.47, 6.33, 47.86], [3.16, 0.81, 47.0], [3.16, 8.79, 46.97], [3.16, 1.18, 44.9], [3.16, 8.43, 44.87], [1.47, 8.87, 43.98], [1.47, 0.6, 43.87], [1.47, 8.21, 42.23], [1.47, 6.33, 42.11], [3.16, 0.82, 41.22], [3.16, 8.79, 41.19], [3.16, 1.18, 39.12], [3.16, 8.43, 39.09], [1.47, 8.87, 38.2], [1.47, 0.6, 38.08], [1.47, 8.21, 36.44], [1.47, 6.33, 36.33], [3.16, 0.82, 35.44], [3.16, 8.79, 35.41], [3.19, 1.16, 33.36], [3.17, 8.38, 33.3], [1.47, 8.81, 32.37], [1.48, 0.49, 32.46], [1.55, 8.37, 30.5], [1.57, 6.48, 30.6], [3.28, 0.98, 29.79], [3.21, 9.08, 29.32], [9.93, 6.31, 50.56], [9.93, 3.26, 50.55], [8.24, 3.74, 49.77], [8.24, 5.67, 49.63], [8.24, 3.13, 47.97], [8.24, 1.26, 47.86], [9.93, 5.89, 47.0], [9.93, 3.72, 46.97], [9.93, 6.25, 44.9], [9.93, 3.36, 44.87], [8.24, 3.79, 43.98], [8.24, 5.68, 43.87], [8.24, 3.14, 42.23], [8.24, 1.25, 42.11], [9.93, 5.89, 41.22], [9.93, 3.72, 41.19], [9.93, 6.25, 39.12], [9.93, 3.36, 39.09], [8.24, 3.79, 38.2], [8.24, 5.68, 38.08], [8.24, 3.14, 36.44], [8.24, 1.25, 36.33], [9.93, 5.89, 35.44], [9.93, 3.72, 35.41], [9.9, 6.26, 33.35], [9.89, 3.4, 33.35], [8.16, 3.79, 32.47], [8.21, 5.67, 32.35], [8.27, 3.27, 30.64], [8.31, 1.38, 30.55], [9.94, 6.22, 29.92], [10.13, 4.18, 30.4], [9.93, 1.24, 50.56], [9.93, 8.33, 50.55], [8.24, 8.82, 49.77], [8.24, 0.59, 49.63], [8.24, 8.21, 47.97], [8.24, 6.33, 47.86], [9.93, 0.81, 47.0], [9.93, 8.79, 46.97], [9.93, 1.18, 44.9], [9.93, 8.43, 44.87], [8.24, 8.87, 43.98], [8.24, 0.6, 43.87], [8.24, 8.21, 42.23], [8.24, 6.33, 42.11], [9.93, 0.82, 41.22], [9.93, 8.79, 41.19], [9.93, 1.18, 39.12], [9.93, 8.43, 39.09], [8.24, 8.87, 38.2], [8.24, 0.6, 38.08], [8.24, 8.21, 36.44], [8.24, 6.33, 36.33], [9.93, 0.82, 35.44], [9.93, 8.79, 35.41], [9.93, 1.19, 33.34], [9.89, 8.4, 33.25], [8.23, 8.92, 32.28], [8.24, 0.66, 32.27], [8.17, 8.31, 30.48], [8.21, 6.41, 30.63], [9.94, 0.72, 29.76], [9.95, 8.3, 29.29]], "relaxed_positions_A": [[9.06, 6.18, 7.04], [4.91, 7.55, 8.57], [9.81, 7.58, 8.25], [2.46, 0.05, 8.79], [8.01, 5.12, 8.46], [1.59, 8.31, 8.7], [9.25, 3.57, 9.26], [6.76, 7.0, 8.81], [3.76, 1.6, 9.15], [3.71, 6.11, 9.35], [8.89, 9.05, 9.34], [6.85, 0.97, 9.34], [6.5, 4.15, 9.53], [1.1, 1.17, 9.79], [9.12, 6.37, 9.92], [4.01, 9.01, 9.65], [7.69, 7.78, 10.65], [7.72, 2.53, 10.37], [2.57, 2.4, 10.72], [2.56, 7.49, 10.6], [5.23, 0.53, 10.49], [10.04, 4.73, 10.8], [10.08, 9.92, 10.77], [5.19, 5.23, 10.68], [9.01, 1.28, 11.66], [3.97, 3.8, 11.59], [6.16, 8.99, 11.57], [1.17, 6.22, 11.61], [3.58, 1.02, 11.97], [1.59, 8.98, 11.85], [6.66, 6.25, 11.9], [8.54, 3.94, 12.03], [3.91, 6.59, 12.05], [6.3, 1.67, 12.03], [8.94, 8.68, 12.18], [1.24, 3.5, 11.96], [2.58, 5.07, 12.84], [7.54, 0.09, 12.83], [9.78, 2.54, 13.18], [0.34, 7.61, 13.17], [5.43, 7.64, 13.14], [4.77, 2.49, 13.19], [7.59, 5.09, 13.5], [2.55, 10.12, 13.49], [6.28, 3.51, 14.27], [3.87, 8.58, 14.27], [1.2, 1.57, 14.27], [8.95, 6.64, 14.27], [6.64, 9.04, 14.36], [8.58, 1.11, 14.36], [3.51, 3.96, 14.36], [1.57, 6.19, 14.36], [1.11, 8.95, 14.72], [6.19, 6.28, 14.72], [3.96, 1.2, 14.72], [9.04, 3.87, 14.72], [2.54, 2.54, 15.69], [2.54, 7.61, 15.69], [7.61, 7.61, 15.69], [7.61, 2.54, 15.69], [0.0, 5.42, 15.69], [5.08, 9.81, 15.69], [5.08, 4.73, 15.69], [0.0, 0.34, 15.69], [3.96, 6.28, 16.66], [9.04, 8.95, 16.66], [1.11, 3.87, 16.66], [6.19, 1.2, 16.66], [8.58, 6.19, 17.03], [6.64, 3.96, 17.03], [1.57, 1.11, 17.03], [3.51, 9.04, 17.03], [8.95, 1.57, 17.12], [1.2, 6.64, 17.12], [3.87, 3.51, 17.12], [6.28, 8.58, 17.12], [7.61, 0.0, 17.89], [2.54, 5.08, 17.89], [4.73, 7.61, 18.23], [5.42, 2.54, 18.23], [0.34, 2.54, 18.23], [9.81, 7.61, 18.23], [2.54, 0.0, 18.57], [7.61, 5.08, 18.57], [1.2, 8.58, 19.34], [8.95, 3.51, 19.34], [6.28, 6.64, 19.34], [3.87, 1.57, 19.34], [1.57, 3.96, 19.43], [3.51, 6.19, 19.43], [8.58, 9.04, 19.43], [6.64, 1.11, 19.43], [6.19, 3.87, 19.8], [1.11, 1.2, 19.8], [9.04, 6.28, 19.8], [3.96, 8.95, 19.8], [7.61, 7.61, 20.77], [7.61, 2.54, 20.77], [2.54, 2.54, 20.77], [2.54, 7.61, 20.77], [5.08, 0.34, 20.77], [0.0, 4.73, 20.77], [0.0, 9.81, 20.77], [5.08, 5.42, 20.77], [9.04, 1.2, 21.74], [3.96, 3.87, 21.74], [6.19, 8.95, 21.74], [1.11, 6.28, 21.74], [3.51, 1.11, 22.1], [1.57, 9.04, 22.1], [6.64, 6.19, 22.1], [8.58, 3.96, 22.1], [3.87, 6.64, 22.19], [6.28, 1.57, 22.19], [8.95, 8.58, 22.19], [1.2, 3.51, 22.19], [2.56, 5.05, 22.99], [7.59, 10.15, 22.95], [9.79, 2.55, 23.29], [0.36, 7.63, 23.26], [5.41, 7.58, 23.33], [4.73, 2.5, 23.32], [7.58, 5.1, 23.66], [2.54, 10.13, 23.63], [6.24, 3.55, 24.46], [3.84, 8.53, 24.42], [1.17, 1.51, 24.26], [8.94, 6.73, 24.55], [6.62, 9.01, 24.51], [8.53, 1.11, 24.47], [3.58, 3.9, 24.5], [1.6, 6.27, 24.39], [1.07, 8.93, 24.82], [6.26, 6.27, 24.99], [3.97, 1.11, 24.88], [8.96, 3.95, 24.86], [2.5, 2.45, 25.74], [2.48, 7.68, 25.92], [7.64, 7.75, 25.87], [7.54, 2.59, 25.8], [0.1, 5.47, 25.66], [4.97, 9.58, 25.91], [5.06, 4.72, 25.95], [10.1, 0.27, 25.72], [3.78, 6.14, 26.61], [9.08, 8.95, 27.09], [1.27, 3.98, 26.31], [6.2, 1.0, 26.56], [6.4, 3.68, 27.42], [1.55, 0.94, 26.91], [3.52, 8.95, 27.34], [8.87, 1.68, 27.1], [0.94, 6.8, 27.16], [3.62, 3.25, 27.54], [6.41, 8.49, 27.42], [7.66, 0.14, 27.93], [2.3, 5.26, 27.78], [5.07, 1.9, 28.05], [0.42, 1.98, 28.22], [1.05, 3.82, 28.79], [6.56, 6.29, 50.58], [6.56, 3.23, 50.57], [4.87, 3.72, 49.8], [4.87, 5.64, 49.66], [4.87, 3.11, 48.0], [4.87, 1.24, 47.88], [6.57, 5.87, 47.03], [6.57, 3.69, 46.99], [6.57, 6.23, 44.93], [6.57, 3.34, 44.9], [4.88, 3.77, 44.01], [4.88, 5.66, 43.89], [4.88, 3.12, 42.25], [4.88, 1.23, 42.14], [6.57, 5.87, 41.25], [6.57, 3.69, 41.22], [6.57, 6.23, 39.15], [6.57, 3.34, 39.12], [4.88, 3.77, 38.23], [4.88, 5.66, 38.11], [4.88, 3.12, 36.47], [4.88, 1.23, 36.36], [6.57, 5.87, 35.47], [6.57, 3.69, 35.44], [6.54, 6.28, 33.37], [6.56, 3.3, 33.35], [4.92, 3.8, 32.44], [4.85, 5.68, 32.37], [5.0, 3.19, 30.64], [4.98, 1.28, 30.69], [6.52, 5.98, 29.84], [6.66, 3.94, 29.53], [6.56, 1.21, 50.58], [6.56, 8.31, 50.57], [4.87, 8.8, 49.8], [4.87, 0.57, 49.66], [4.87, 8.19, 48.0], [4.87, 6.31, 47.88], [6.57, 0.79, 47.03], [6.57, 8.77, 46.99], [6.57, 1.16, 44.93], [6.57, 8.41, 44.9], [4.88, 8.84, 44.01], [4.88, 0.58, 43.89], [4.88, 8.19, 42.25], [4.88, 6.31, 42.14], [6.57, 0.8, 41.25], [6.57, 8.77, 41.22], [6.57, 1.16, 39.15], [6.57, 8.41, 39.12], [4.88, 8.84, 38.23], [4.88, 0.58, 38.11], [4.88, 8.19, 36.47], [4.88, 6.31, 36.36], [6.57, 0.8, 35.47], [6.57, 8.77, 35.44], [6.58, 1.13, 33.39], [6.57, 8.42, 33.29], [4.85, 8.81, 32.35], [4.91, 0.55, 32.37], [4.72, 8.16, 30.57], [4.7, 6.21, 30.57], [6.58, 1.0, 29.57], [6.41, 8.03, 29.43], [3.18, 6.29, 50.58], [3.18, 3.23, 50.57], [1.49, 3.72, 49.8], [1.49, 5.64, 49.66], [1.49, 3.11, 48.0], [1.49, 1.24, 47.88], [3.18, 5.87, 47.03], [3.18, 3.69, 46.99], [3.18, 6.23, 44.93], [3.18, 3.34, 44.9], [1.49, 3.77, 44.01], [1.49, 5.66, 43.89], [1.49, 3.12, 42.25], [1.49, 1.23, 42.14], [3.18, 5.87, 41.25], [3.18, 3.69, 41.22], [3.18, 6.23, 39.15], [3.18, 3.34, 39.12], [1.49, 3.77, 38.23], [1.49, 5.66, 38.11], [1.49, 3.12, 36.47], [1.49, 1.23, 36.36], [3.18, 5.87, 35.47], [3.18, 3.69, 35.44], [3.17, 6.24, 33.4], [3.29, 3.32, 33.41], [1.59, 3.75, 32.66], [1.48, 5.63, 32.35], [1.55, 2.9, 31.08], [1.48, 1.08, 30.74], [3.07, 5.6, 29.8], [3.03, 3.37, 29.79], [3.18, 1.21, 50.58], [3.18, 8.31, 50.57], [1.49, 8.8, 49.8], [1.49, 0.57, 49.66], [1.49, 8.19, 48.0], [1.49, 6.31, 47.88], [3.18, 0.79, 47.03], [3.18, 8.77, 46.99], [3.18, 1.16, 44.93], [3.18, 8.41, 44.9], [1.49, 8.84, 44.01], [1.49, 0.58, 43.89], [1.49, 8.19, 42.25], [1.49, 6.31, 42.14], [3.18, 0.8, 41.25], [3.18, 8.77, 41.22], [3.18, 1.16, 39.15], [3.18, 8.41, 39.12], [1.49, 8.84, 38.23], [1.49, 0.58, 38.11], [1.49, 8.19, 36.47], [1.49, 6.31, 36.36], [3.18, 0.8, 35.47], [3.18, 8.77, 35.44], [3.21, 1.14, 33.39], [3.19, 8.36, 33.32], [1.49, 8.81, 32.4], [1.51, 0.49, 32.49], [1.58, 8.36, 30.53], [1.59, 6.47, 30.62], [3.32, 0.98, 29.77], [3.24, 9.06, 29.34], [9.95, 6.29, 50.58], [9.95, 3.23, 50.57], [8.26, 3.72, 49.8], [8.26, 5.64, 49.66], [8.26, 3.11, 48.0], [8.26, 1.24, 47.88], [9.95, 5.87, 47.03], [9.95, 3.69, 46.99], [9.95, 6.23, 44.93], [9.95, 3.34, 44.9], [8.26, 3.77, 44.01], [8.26, 5.66, 43.89], [8.26, 3.12, 42.25], [8.26, 1.23, 42.14], [9.95, 5.87, 41.25], [9.95, 3.69, 41.22], [9.95, 6.23, 39.15], [9.95, 3.34, 39.12], [8.26, 3.77, 38.23], [8.26, 5.66, 38.11], [8.26, 3.12, 36.47], [8.26, 1.23, 36.36], [9.95, 5.87, 35.47], [9.95, 3.69, 35.44], [9.93, 6.25, 33.38], [9.92, 3.35, 33.37], [8.19, 3.77, 32.49], [8.23, 5.66, 32.39], [8.3, 3.25, 30.66], [8.33, 1.36, 30.57], [9.96, 6.22, 29.95], [10.16, 4.18, 30.41], [9.95, 1.21, 50.58], [9.95, 8.31, 50.57], [8.26, 8.8, 49.8], [8.26, 0.57, 49.66], [8.26, 8.19, 48.0], [8.26, 6.31, 47.88], [9.95, 0.79, 47.03], [9.95, 8.77, 46.99], [9.95, 1.16, 44.93], [9.95, 8.41, 44.9], [8.26, 8.84, 44.01], [8.26, 0.58, 43.89], [8.26, 8.19, 42.25], [8.26, 6.31, 42.14], [9.95, 0.8, 41.25], [9.95, 8.77, 41.22], [9.95, 1.16, 39.15], [9.95, 8.41, 39.12], [8.26, 8.84, 38.23], [8.26, 0.58, 38.11], [8.26, 8.19, 36.47], [8.26, 6.31, 36.36], [9.95, 0.8, 35.47], [9.95, 8.77, 35.44], [9.95, 1.16, 33.38], [9.91, 8.38, 33.28], [8.24, 8.9, 32.31], [8.25, 0.65, 32.3], [8.18, 8.3, 30.51], [8.24, 6.4, 30.67], [9.97, 0.67, 29.79], [9.96, 8.31, 29.34]], "largest_force_eV_per_A": 0.028}, "notes_on_the_results": {"warnings": ["Alone, the slab of In₂O₃ has states deep in its gap, as a face that isn't fully reconstructed does. Its bare levels, the dipole and the work may therefore be far from a real surface's, and so may the line-up where the crystals hardly bond.", "Alone, the slab of In₂O₃ has rearranged, moving an atom of O by 2.9 Å. Its bare levels are that slab's, and the work is measured against it.", "The method joins the film to the table's slab again only where under 0.5 J/m² of work is left, so this joined cell is the search's own, and may not be the lowest. A lower one would have a higher work, and could have another line-up and dipole.", "The comparison with measurements had each search's own bare slabs and joined cell, so it doesn't test a work that is found this way."]}, "run_times": ["structure search with the learned potential PET-MAD and D3 (352 atoms): 1,996 s on 16 vCPUs (AMD EPYC).", "r²SCAN+rVV10 potentials and edges of a bulk crystal in our DFT code, 2 runs (8 to 40 atoms): 4 to 42 s each on 16 vCPUs (AMD EPYC, Intel Xeon).", "HSE06 band edges of a bulk crystal in our DFT code (40 atoms): 15 s on 60 vCPUs (AMD EPYC).", "HSE06 band edges of a bulk crystal in our DFT code (8 atoms): 5 s on 16 vCPUs (AMD EPYC).", "r²SCAN+rVV10 relaxation of a slab in our DFT code, 5 runs (160 to 352 atoms): 152 to 1,757 s each on 16 vCPUs (AMD EPYC, Intel Xeon).", "r²SCAN+rVV10 single point of a slab in our DFT code, 5 runs (160 to 352 atoms): 47 to 339 s each on 16 vCPUs (AMD EPYC, Intel Xeon).", "r²SCAN+rVV10 single point of the table's slab in our DFT code (160 atoms): 185 s on 16 vCPUs (Intel Xeon).", "HSE06 band edges of In₂O₃, at listed points and over the zone, in our DFT code (40 atoms): 23 s on 16 vCPUs (Intel Xeon).", "HSE06 band edges of ScAlN₂, at listed points and over the zone, in our DFT code (8 atoms): 7 s on 16 vCPUs (Intel Xeon)."]}